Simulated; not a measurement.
{"formula": "La20Co8C12Te7", "space_group": "Fm-3m", "property": "magnetic ground state among collinear orders", "method": {"name": "r²SCAN", "program": "dft", "known_error": "On insulators without a U in our tests, it told rightly whether a magnet has a net moment or is an antiferromagnet in 124 of 135, missed measured ordered moments by 0.4 μB on average, and gave an order to 9 of 22 that really have none. Its competing phases and elements may have used any of our builds. Put on one zero, their energies agreed within 0.13 meV per atom in nine of ten, but about one magnetic run in fifty ended in another state."}, "notes": ["The moments are spins alone, and a site's is that within a sphere whose radius is about 0.4 of its atom's shortest bond.", "The values leave out spin–orbit coupling.", "In an intermetallic compound, boride, carbide or silicide of a transition metal, the gap in r²SCAN can be too wide as well as too narrow."], "caution": "Some of these results are doubtful; see the notes after them.", "values": {"magnetic_order": "antiferromagnetic", "kind_of_order_is_decided_in_this_method": true, "net_moment_μB_per_formula_unit": 0.0, "site_moments_μB": {"Co": [0.2, -0.2]}, "list_of_orders": [{"order": "the ground state's order (spins opposed in all of the Co–Co pairs at 6.21 Å)", "energy_meV_per_magnetic_atom": -3.4}, {"order": "no moments", "energy_meV_per_magnetic_atom": 0}]}, "structure": {"cell": {"a": 16.336}, "sites": [["La", "32f", 0.3634, 0.3634, 0.3634], ["La", "48h", 0, 0.1724, 0.1724], ["Co", "32f", 0.1902, 0.1902, 0.1902], ["C", "48g", 0.1124, 0.25, 0.25], ["Te", "4a", 0, 0, 0], ["Te", "24e", 0.2864, 0, 0]], "relaxed_in": "r²SCAN", "starting_structure": "a guess, made by putting other elements into another crystal's structure, and relaxing or resizing it with learned potentials"}, "ground_state": {"method": "r²SCAN", "program": "dft", "energy_above_hull_meV_per_atom": 0}, "notes_on_the_results": {"notes": ["By their coarse meshes of k-points, the list's energies can be several meV off.", "Spins are parallel out to 2.76 Å, and opposed in all of the Co–Co pairs at 6.21 Å and in all at 6.80 Å. The spins form (111) layers 1.3 to 3.6 Å apart, two up and two down.", "This is the lowest state found from 23 collinear starts. The list's distances and energies, per Co, are from rougher runs with fewer k-points, on the structure relaxed from parallel spins. With the two compared states relaxed and with the full k-points, this state lies 4.6 meV per Co below the state without moments.", "The ground state's band edges weren't searched for again with spin–orbit coupling, so its gap with that may be too wide."]}}